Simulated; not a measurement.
{"material": "C2/m TiO(20-1) on Pm-3m CsPbBr₃(100)", "family": "metals on semiconductors and insulators", "design": {"substrate": "CsPbBr3 Pm-3m", "film": "TiO", "fit": 1}, "method": "One abrupt interface between two stoichiometric slabs in vacuum, at 0 K, with the film strained to the substrate. Indices are on the axes of each space group's standard setting. Each crystal was relaxed beforehand in r²SCAN+rVV10 in VASP. The learned potential PET-MAD ranked its faces and endings, and with D3 chose the arrangement, and but for magnetic metals and some other magnets set the film's thinning and inner displacements and each slab's far face, which DFT holds as they are. r²SCAN+rVV10 in our DFT code (PAW, 480 eV, dipole correction) relaxed up to 6 Å on each side of the interface, and the same atoms of each slab alone, for up to three pairs of endings. The values are those of the pair with the highest work of separation less the cost of its two cuts, which is the potential's less what the bare slabs gain in DFT. Band edges are those of the unstrained bulk crystals in HSE06, plus any spin–orbit shift, lined up by the atoms' potentials in each slab's middle, and followed to the interface along any field there. The spin–orbit shifts of CsPbBr₃ are HSE06's own, on that build. They're how far the whole zone's edges move, against the mean potential, when the coupling is turned on.", "check_against_measurements": {"summary": "The barriers were compared with published measurements on 249 pairs, whatever face was measured and with a pair's two barriers related by its measured gap, and were 0.45 eV off for electrons and 0.53 for holes (root mean square), with the largest misses on wide gaps. Their differences between two substrates under one metal beat predicting none, though for electrons only narrowly without the gaps of over 5 eV, but those between two metals on one substrate didn't: they were 0.44 eV off against 0.38, though 70% of those measured at 0.2 eV or more had the right sign. The works were compared with those of 62 pairs, mostly from liquid drops on ceramics or glass and then raised by 28% (the median by which the solid metals' calculated surface energies exceed their liquids' measured surface tensions), and were 0.76 J/m² too high on average, most of all on nitrides, SiC and diamond, and their differences were worse than predicting none (1.04 against 0.54 J/m²). The dipole is unchecked. Where two metals' barriers were calculated to differ by 0.65 eV or more, the measured difference was typically a third of that, so a ranking of metals is the calculation's, and may not hold in real contacts. The 25 electron barriers that were calculated at 0.6 eV or less, with 1.5 eV or more for holes, were 0.5 eV too low on average. About a fifth of the library was added after this comparison: most of its magnets, ordered alloys and semimetals, every crystal of over 24 atoms, and those with Pr, Nd or a noble gas. Eleven electron barriers with those metals, seven of them Cr's, were then 0.77 eV off, or 0.43 without Cr on BN, which was 2.2 eV too low. Three more were stopped unfinished.", "properties": {"electron barrier": {"bar": "missed, with an error in a change of substrate of 0.63 eV, against a bar of 0.40 and 1.31 for predicting no change", "least_change_taken_as_resolved": "0.65 eV"}, "hole barrier": {"bar": "missed, with an error in a change of substrate of 0.80 eV, against a bar of 0.40 and 1.71 for predicting no change", "least_change_taken_as_resolved": "0.8 eV"}}, "failed": {"a barrier's change between two metals on one substrate": "an error of 0.44 eV, against a bar of 0.40 and 0.38 for predicting no change", "work of separation": "an error in a change of 1.04 J/m², against a bar of 0.45 and 0.54 for predicting no change"}}, "known_limit": "Against measurements of liquid metals on crystals with a gap, this method's works of separation did worse than predicting no change. They are those of ideal, clean faces, and can be many times the measured ones, above all on diamond, SiC and nitrides.", "warnings": ["Nothing tests how far the two crystals would react in time, or whether this interface could be grown. Other faces, endings or oxygen contents can give very different values."], "caution": "Some of these results are doubtful; see the notes after them.", "substrate": {"formula": "CsPbBr3", "space_group": "Pm-3m", "lattice_lengths_A": [5.88, 5.88, 5.88], "face": "(100)", "cells_in_the_ending": 1, "outer_planes_before_relaxing": "PbBr₂, CsBr at 2.9 Å", "on_the_relaxed_bare_face": "each element's outermost atom lies at a depth of 0.0 Å for Pb, 0.3 Å for Br and 2.8 Å for Cs", "hse06_gap_eV": 0.8, "r2scan_rvv10_gap_without_spin_orbit_coupling_eV": 1.89, "spin_orbit_coupling_included": true, "bare_ionisation_energy_eV": 4.92, "bare_electron_affinity_eV": 4.12}, "film": {"formula": "TiO", "space_group": "C2/m", "lattice_lengths_A": [9.291, 4.128, 5.825], "face": "(20-1)", "cells_in_the_ending": 1, "outer_planes_before_relaxing": "Ti₃O₂, TiO₃ at 2.1 Å, Ti at 2.3 Å", "on_the_relaxed_bare_face": "each element's outermost atom lies at a depth of 0.0 Å for O and 0.4 Å for Ti", "note": "The lattice lengths are the unstrained crystal's, and the bare levels the strained film's.", "bare_work_function_eV": 2.82}, "fit": "4 cells of TiO(20-1) on 3 of CsPbBr₃(100), with [010] along [011], in 103.7 Å² and 180 atoms; the film is strained by +0.7% and −0.6% in the plane and +0.1% along its normal", "values": {"electron_barrier_eV": 0.09, "hole_barrier_eV": 0.7, "work_of_separation_J_per_m2": 1.03, "shortest_distance_across_A": 2.53, "interface_dipole_eV": -1.39}, "standard_errors": {}, "definitions": {"electron_barrier_eV": "The substrate's conduction edge less the Fermi level.", "hole_barrier_eV": "The Fermi level less the substrate's valence edge.", "work_of_separation_J_per_m2": "The energy to part the interface into two relaxed slabs, with the film still strained.", "shortest_distance_across_A": "The shortest distance between an atom of the substrate and one of the film.", "interface_dipole_eV": "How far joining raises the film's levels against the substrate's, from where a common vacuum level puts them."}, "search": ["the learned potential PET-MAD, with D3's dispersion, relaxed 32 placings of 4 pairs of endings, and has a work of separation of 1.12 J/m² for this one", "CsPbBr₃ ends, before relaxing and in one cell of its face, in PbBr₂, CsBr at 2.9 Å", "TiO ends, before relaxing and in one cell of its face, in Ti₃O₂, TiO₃ at 2.1 Å, Ti at 2.3 Å"], "other_endings": null, "bonding": "shortest distance across 2.53 Å (Ti–Br, the film's atom first); contacts within 1.17 times their covalent radii and 0.7 Å of both atoms' shortest: Ti–Br 8.7 per nm² at 2.53–3.01 Å, Ti–Pb 4.8 per nm² at 3.06–3.28 Å", "structure": {"cell_A": [[5.88, 5.88, 0.0], [-11.761, 5.88, 0.0], [0.0, 0.0, 48.0]], "symbols": "Cs Br Pb Br Br Cs Br Pb Br Br Cs Br Pb Br Br Cs Br Pb Br Br Cs Br Pb Br Br Cs Br Pb Br Br Cs Br Pb Br Br Cs Br Pb Br Br Cs Br Pb Br Br Cs Br Pb Br Br Cs Br Pb Br Br Cs Br Pb Br Br Ti O O O Ti O Ti Ti Ti O Ti O O O Ti O Ti Ti Ti O Ti O O O Ti O Ti Ti Ti O Ti O O O Ti O Ti Ti Ti O Ti O O O Ti O Ti Ti Ti O Ti O O O Ti O Ti Ti Ti O Ti O O O Ti O Ti Ti Ti O Ti O O O Ti O Ti Ti Ti O Ti O O O Ti O Ti Ti Ti O Ti O O O Ti O Ti Ti Ti O Ti O O O Ti O Ti Ti Ti O Ti O O O Ti O Ti Ti Ti O", "substrate_atoms": 60, "positions_from_the_learned_potential_A": [[-5.89, 5.88, 7.89], [-2.97, 8.81, 7.24], [-2.95, 8.82, 10.14], [-5.89, 8.81, 10.33], [-2.96, 5.88, 10.33], [-5.88, 5.88, 13.21], [-2.94, 8.82, 13.21], [-2.94, 8.82, 16.15], [-5.88, 8.82, 16.15], [-2.94, 5.88, 16.15], [-5.88, 5.88, 19.09], [-2.94, 8.82, 19.09], [-2.94, 8.82, 22.03], [-5.88, 8.82, 22.03], [-2.94, 5.88, 22.03], [-5.99, 5.56, 24.77], [-2.87, 8.83, 24.93], [-4.49, 8.9, 27.71], [-7.13, 7.37, 28.6], [-3.89, 5.83, 27.82], [5.87, 5.88, 7.89], [2.91, 2.93, 7.24], [2.93, 2.94, 10.14], [-0.01, 2.93, 10.33], [-8.84, 5.88, 10.33], [0.0, 0.0, 13.21], [2.94, 2.94, 13.21], [2.94, 2.94, 16.15], [0.0, 2.94, 16.15], [-8.82, 5.88, 16.15], [0.0, 0.0, 19.09], [2.94, 2.94, 19.09], [2.94, 2.94, 22.03], [0.0, 2.94, 22.03], [-8.82, 5.88, 22.03], [-5.87, 11.73, 24.44], [-8.44, 8.87, 25.08], [1.85, 3.93, 27.64], [-1.28, 3.74, 28.54], [-9.56, 5.7, 27.6], [-0.01, 5.88, 7.89], [-2.97, 2.93, 7.24], [-2.95, 2.94, 10.14], [-0.01, 8.81, 10.33], [2.92, 5.88, 10.33], [0.0, 5.88, 13.21], [-2.94, 2.94, 13.21], [-2.94, 2.94, 16.15], [0.0, 8.82, 16.15], [2.94, 5.88, 16.15], [0.0, 5.88, 19.09], [-2.94, 2.94, 19.09], [-2.94, 2.94, 22.03], [0.0, 8.82, 22.03], [2.94, 5.88, 22.03], [-0.4, 5.94, 24.61], [-2.83, 3.04, 24.94], [1.76, 7.1, 27.85], [-0.83, 8.57, 27.82], [4.57, 5.56, 27.88], [1.26, 6.9, 40.65], [-9.03, 8.37, 40.75], [2.61, 5.55, 40.72], [-0.39, 5.61, 40.76], [4.0, 4.17, 40.62], [1.16, 7.0, 38.69], [2.67, 5.5, 38.68], [2.59, 2.63, 38.69], [-0.35, 5.57, 38.68], [1.13, 4.09, 38.6], [-7.61, 9.9, 36.73], [2.65, 5.52, 36.6], [-0.32, 5.54, 36.6], [2.6, 2.63, 36.61], [1.1, 4.13, 36.49], [-7.66, 9.94, 34.62], [-0.29, 5.52, 34.58], [2.61, 5.54, 34.55], [2.59, 2.63, 34.53], [1.13, 7.03, 34.51], [1.22, 4.02, 32.6], [-0.29, 5.52, 32.49], [-9.15, 8.47, 32.47], [2.59, 5.58, 32.48], [-7.76, 7.05, 32.39], [1.18, 4.04, 30.52], [-9.03, 8.42, 30.4], [-9.29, 5.45, 30.33], [2.72, 5.5, 30.43], [-7.61, 9.93, 30.49], [-4.62, 9.84, 40.65], [-3.15, 5.43, 40.75], [-3.27, 8.49, 40.72], [-6.27, 8.55, 40.76], [-1.88, 7.11, 40.62], [-4.72, 9.94, 38.69], [-3.21, 8.44, 38.68], [-3.29, 5.57, 38.69], [-6.23, 8.51, 38.68], [-4.75, 7.04, 38.6], [-1.73, 6.96, 36.73], [-3.23, 8.46, 36.6], [-6.2, 8.48, 36.6], [-3.28, 5.57, 36.61], [-4.78, 7.07, 36.49], [-1.78, 7.01, 34.61], [-6.17, 8.46, 34.59], [-3.26, 8.49, 34.56], [-3.29, 5.57, 34.54], [-4.73, 9.97, 34.53], [-4.68, 6.96, 32.63], [-6.16, 8.47, 32.56], [-3.27, 5.55, 32.5], [-3.27, 8.5, 32.52], [-1.87, 4.15, 32.41], [-4.71, 7.04, 30.55], [-3.29, 5.53, 30.45], [-3.26, 2.66, 30.45], [-3.16, 8.42, 30.53], [-1.77, 6.95, 30.34], [-1.68, 3.96, 40.65], [-6.09, 11.31, 40.75], [-0.33, 2.61, 40.72], [-3.33, 2.67, 40.76], [1.06, 1.23, 40.62], [-1.78, 4.06, 38.69], [-0.27, 2.56, 38.68], [5.53, 5.57, 38.69], [-3.29, 2.63, 38.68], [-1.81, 1.15, 38.6], [-10.55, 6.96, 36.73], [-0.29, 2.58, 36.6], [-3.26, 2.6, 36.6], [5.54, 5.57, 36.61], [-1.84, 1.19, 36.49], [-10.6, 7.0, 34.62], [-3.24, 2.58, 34.57], [-0.33, 2.61, 34.57], [5.53, 5.57, 34.54], [-1.8, 4.09, 34.52], [-1.75, 1.08, 32.6], [-3.24, 2.58, 32.48], [-6.19, 11.45, 32.52], [-0.34, 2.63, 32.55], [-4.75, 10.06, 32.41], [-1.78, 1.18, 30.5], [-6.21, 11.42, 30.5], [-6.13, 8.58, 30.6], [-0.23, 2.53, 30.59], [-10.61, 6.99, 30.33], [-7.56, 6.9, 40.65], [-0.21, 8.37, 40.75], [-6.21, 5.55, 40.72], [-9.21, 5.61, 40.76], [-4.82, 4.17, 40.62], [-7.66, 7.0, 38.69], [-6.15, 5.5, 38.68], [-0.35, 8.51, 38.69], [-9.17, 5.57, 38.68], [-7.69, 4.09, 38.6], [-4.67, 4.02, 36.73], [-6.17, 5.52, 36.6], [-9.14, 5.54, 36.6], [-0.34, 8.51, 36.61], [-7.72, 4.13, 36.49], [-4.72, 4.06, 34.61], [-9.11, 5.51, 34.57], [-6.21, 5.54, 34.55], [-0.35, 8.52, 34.53], [-7.69, 7.03, 34.5], [-7.6, 4.03, 32.52], [-9.11, 5.52, 32.45], [-0.33, 8.48, 32.47], [-6.22, 5.57, 32.49], [1.08, 7.08, 32.39], [-7.69, 4.1, 30.39], [-0.3, 8.46, 30.41], [-0.38, 5.49, 30.49], [-6.18, 5.56, 30.46], [-4.75, 4.06, 30.36]], "relaxed_positions_A": [[-5.89, 5.88, 7.89], [-2.97, 8.81, 7.24], [-2.95, 8.82, 10.14], [-5.89, 8.81, 10.33], [-2.96, 5.88, 10.33], [-5.88, 5.88, 13.21], [-2.94, 8.82, 13.21], [-2.94, 8.82, 16.15], [-5.88, 8.82, 16.15], [-2.94, 5.88, 16.15], [-5.88, 5.88, 19.09], [-2.94, 8.82, 19.09], [-2.94, 8.82, 22.03], [-5.88, 8.82, 22.03], [-2.94, 5.88, 22.03], [-5.95, 5.66, 24.73], [-2.8, 8.79, 24.93], [-4.49, 8.91, 27.64], [-7.02, 7.49, 28.46], [-3.75, 5.86, 27.84], [5.87, 5.88, 7.89], [2.91, 2.93, 7.24], [2.93, 2.94, 10.14], [-0.01, 2.93, 10.33], [-8.84, 5.88, 10.33], [0.0, 0.0, 13.21], [2.94, 2.94, 13.21], [2.94, 2.94, 16.15], [0.0, 2.94, 16.15], [-8.82, 5.88, 16.15], [0.0, 0.0, 19.09], [2.94, 2.94, 19.09], [2.94, 2.94, 22.03], [0.0, 2.94, 22.03], [-8.82, 5.88, 22.03], [-5.89, 11.77, 24.44], [-8.33, 8.78, 25.01], [1.87, 4.05, 27.56], [-1.07, 3.77, 28.4], [-9.43, 5.69, 27.7], [-0.01, 5.88, 7.89], [-2.97, 2.93, 7.24], [-2.95, 2.94, 10.14], [-0.01, 8.81, 10.33], [2.92, 5.88, 10.33], [0.0, 5.88, 13.21], [-2.94, 2.94, 13.21], [-2.94, 2.94, 16.15], [0.0, 8.82, 16.15], [2.94, 5.88, 16.15], [0.0, 5.88, 19.09], [-2.94, 2.94, 19.09], [-2.94, 2.94, 22.03], [0.0, 8.82, 22.03], [2.94, 5.88, 22.03], [-0.33, 5.95, 24.52], [-2.81, 3.01, 24.95], [1.83, 7.16, 27.87], [-0.76, 8.57, 27.81], [4.72, 5.58, 27.88], [1.27, 6.85, 40.64], [-9.01, 8.32, 40.73], [2.63, 5.5, 40.71], [-0.37, 5.56, 40.75], [4.02, 4.12, 40.6], [1.18, 6.95, 38.67], [2.69, 5.45, 38.67], [2.61, 2.58, 38.67], [-0.33, 5.52, 38.66], [1.15, 4.04, 38.58], [-7.59, 9.85, 36.71], [2.67, 5.47, 36.59], [-0.31, 5.49, 36.59], [2.62, 2.58, 36.59], [1.12, 4.08, 36.48], [-7.65, 9.91, 34.6], [-0.28, 5.47, 34.58], [2.61, 5.51, 34.54], [2.59, 2.61, 34.54], [1.13, 7.0, 34.47], [1.22, 3.98, 32.65], [-0.29, 5.47, 32.5], [-9.18, 8.46, 32.46], [2.52, 5.6, 32.47], [-7.79, 7.09, 32.33], [1.12, 4.05, 30.59], [-9.11, 8.47, 30.39], [-9.29, 5.52, 30.41], [2.61, 5.51, 30.4], [-7.67, 9.95, 30.47], [-4.61, 9.79, 40.64], [-3.13, 5.38, 40.73], [-3.25, 8.44, 40.71], [-6.25, 8.5, 40.75], [-1.86, 7.06, 40.6], [-4.7, 9.89, 38.67], [-3.19, 8.39, 38.67], [-3.27, 5.52, 38.67], [-6.21, 8.46, 38.66], [-4.73, 6.99, 38.58], [-1.71, 6.91, 36.71], [-3.22, 8.41, 36.59], [-6.19, 8.43, 36.59], [-3.26, 5.52, 36.59], [-4.76, 7.02, 36.48], [-1.77, 6.97, 34.6], [-6.15, 8.42, 34.6], [-3.25, 8.47, 34.55], [-3.3, 5.55, 34.54], [-4.74, 9.95, 34.49], [-4.68, 6.94, 32.65], [-6.16, 8.44, 32.55], [-3.29, 5.54, 32.49], [-3.33, 8.53, 32.51], [-1.91, 4.17, 32.35], [-4.75, 7.04, 30.58], [-3.33, 5.54, 30.45], [-3.37, 2.66, 30.52], [-3.22, 8.41, 30.51], [-1.8, 6.94, 30.33], [-1.67, 3.91, 40.64], [-6.07, 11.26, 40.73], [-0.31, 2.56, 40.71], [-3.31, 2.62, 40.75], [1.08, 1.18, 40.6], [-1.76, 4.01, 38.67], [-0.25, 2.51, 38.67], [5.55, 5.52, 38.67], [-3.27, 2.58, 38.66], [-1.79, 1.1, 38.58], [-10.53, 6.91, 36.71], [-0.27, 2.53, 36.59], [-3.25, 2.55, 36.59], [5.56, 5.52, 36.59], [-1.82, 1.14, 36.48], [-10.59, 6.96, 34.61], [-3.22, 2.53, 34.58], [-0.32, 2.57, 34.55], [5.51, 5.56, 34.55], [-1.8, 4.05, 34.48], [-1.76, 1.05, 32.58], [-3.25, 2.55, 32.52], [-6.22, 11.44, 32.51], [-0.4, 2.65, 32.53], [-4.82, 10.07, 32.37], [-1.88, 1.2, 30.49], [-6.3, 11.47, 30.5], [-6.22, 8.58, 30.6], [-0.33, 2.57, 30.55], [-10.67, 7.02, 30.31], [-7.55, 6.85, 40.64], [-0.19, 8.32, 40.73], [-6.19, 5.5, 40.71], [-9.19, 5.56, 40.75], [-4.8, 4.12, 40.6], [-7.64, 6.95, 38.67], [-6.13, 5.45, 38.67], [-0.33, 8.46, 38.67], [-9.15, 5.52, 38.66], [-7.67, 4.04, 38.58], [-4.65, 3.97, 36.71], [-6.16, 5.47, 36.59], [-9.13, 5.49, 36.59], [-0.32, 8.46, 36.59], [-7.71, 4.08, 36.48], [-4.72, 4.02, 34.6], [-9.1, 5.47, 34.57], [-6.21, 5.5, 34.53], [-0.36, 8.49, 34.53], [-7.68, 6.98, 34.47], [-7.6, 3.99, 32.49], [-9.1, 5.49, 32.46], [-0.36, 8.47, 32.46], [-6.28, 5.59, 32.47], [1.02, 7.1, 32.34], [-7.74, 4.1, 30.39], [-0.35, 8.48, 30.39], [-0.4, 5.5, 30.49], [-6.29, 5.63, 30.46], [-4.8, 4.09, 30.35]], "largest_force_eV_per_A": 0.075}, "notes_on_the_results": {"warnings": ["The slab of CsPbBr₃ carries a field, by which its levels are put 0.13 eV higher at the interface than in its middle. The values are less sure for that.", "The joined cell has rearranged, moving an atom of Pb in CsPbBr₃ by 2.0 Å, and another search could end elsewhere.", "The crystals have begun to react or mix, and the values include that. These atoms have lost at least half of their shortest bonds to their own crystal, and are bonded to the other: 4 Br of CsPbBr₃ (from Pb to Ti).", "The comparison with measurements had no search of the whole zone, and took every spin–orbit shift from r²SCAN, so it doesn't test how the edges of CsPbBr₃ are found here."], "why_null": "Values of other_endings that aren't known to be sound are left out."}, "run_times": ["structure search with the learned potential PET-MAD and D3 (180 atoms): 439 s on 16 vCPUs (AMD EPYC).", "r²SCAN+rVV10 potentials and edges of a bulk crystal in our DFT code (5 atoms): 4 s on 16 vCPUs (AMD EPYC).", "HSE06 band edges of a bulk crystal in our DFT code (5 atoms): 9 s on 16 vCPUs (AMD EPYC).", "r²SCAN+rVV10 relaxation of a slab in our DFT code, 7 runs (60 to 180 atoms): 80 to 1,881 s each on 16 vCPUs (Intel Xeon).", "r²SCAN+rVV10 single point of a slab in our DFT code, 3 runs (180 atoms): 207 to 383 s each on 60 vCPUs (AMD EPYC, Intel Xeon).", "r²SCAN+rVV10 single point of a slab in our DFT code, 4 runs (60 to 120 atoms): 88 to 221 s each on 16 vCPUs (AMD EPYC, Intel Xeon).", "HSE06 band edges of CsPbBr₃, at listed points and over the zone, in our DFT code (5 atoms): 12 s on 16 vCPUs (Intel Xeon).", "HSE06 band edges of CsPbBr₃ over the zone, without and with spin–orbit coupling, each started from r²SCAN, in our DFT code (5 atoms): 129 s on 16 vCPUs (Intel Xeon)."]}